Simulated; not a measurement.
{"formula": "V4InC3", "space_group": "P6_3/mmc", "property": "Bader charges", "method": {"name": "r²SCAN, with Bader's analysis of the density", "program": "our DFT code", "known_error": "In our tests on over 100 crystals, our DFT code's and VASP's mean charges of an element differed by 0.01 e in the median, and by about 0.3 e at most, in perchlorates, where our DFT code's match a calculation with all the electrons."}, "notes": ["Sites are numbered by element in the order of the structure's list, and are given only where an element's atoms differ by 0.05 e or more.", "A Bader charge is not an oxidation state: in a salt it's usually smaller, and in an alloy it also counts how the atoms share the space.", "Our own script averages the atoms' charges, and gives any maximum of the density on a bond between two like atoms of a non-metal or metalloid to those atoms.", "Electrons between the atoms, as in an electride, count as an atom's unless the density has a maximum there."], "structure": {"cell": {"a": 2.951, "c": 23.315}, "sites": [["V", "4e", 0, 0, 0.1486], ["V", "4f", "1/3", "2/3", 0.0524], ["In", "2c", "1/3", "2/3", 0.25], ["C", "2a", 0, 0, 0], ["C", "4f", "1/3", "2/3", 0.6045]], "relaxed_in": "r²SCAN", "starting_structure": "a guess, made by putting other elements into a known structure and scaling its cell"}, "values": {"mean_charges_e": {"V": 1.39, "In": -0.47, "C": -1.69}, "charges_of_unlike_sites_e": {"V1": 1.18, "V2": 1.6, "C1": -1.61, "C2": -1.74}, "mean_basin_volumes_Å3": {"V": 8.7, "In": 20.9, "C": 10.7}}, "ground_state": {"method": "r²SCAN", "program": "our DFT code", "energy_above_hull_meV_per_atom": 35, "magnetic_order": "none"}, "run_times": {"this_property": ["Our DFT code, r²SCAN single point with Bader charges (16 atoms, 867 k-points): 10 s on 16 vCPUs (AMD EPYC)."]}}